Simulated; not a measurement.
{"formula": "Zr3Te4", "space_group": "P6_3/m", "property": "Bader charges", "method": {"name": "r²SCAN+rVV10, with Bader's analysis of the density", "program": "our DFT code", "known_error": "In our tests on over 100 crystals, our DFT code's and VASP's mean charges of an element differed by 0.01 e in the median, and by about 0.3 e at most, in perchlorates, where our DFT code's match a calculation with all the electrons."}, "notes": ["Sites are numbered by element in the order of the structure's list, and are given only where an element's atoms differ by 0.05 e or more.", "A Bader charge is not an oxidation state: in a salt it's usually smaller, and in an alloy it also counts how the atoms share the space.", "Our own script averages the atoms' charges, and gives any maximum of the density on a bond between two like atoms of a non-metal or metalloid to those atoms.", "Electrons between the atoms, as in an electride, count as an atom's unless the density has a maximum there.", "The values leave out spin–orbit coupling."], "values": {"mean_charges_e": {"Zr": 1.49, "Te": -1.12}, "charges_of_unlike_sites_e": {"Te1": -1.28, "Te2": -1.06}, "mean_basin_volumes_Å3": {"Zr": 15.9, "Te": 37.6}}, "structure": {"cell": {"a": 11.056, "c": 3.973}, "sites": [["Zr", "6h", 0.4906, 0.1267, 0.25], ["Te", "2c", "1/3", "2/3", 0.25], ["Te", "6h", 0.3442, 0.2913, 0.25]], "relaxed_in": "r²SCAN+rVV10", "starting_structure": "a guess, made by putting other elements into another crystal's structure, and relaxing or resizing it with learned potentials"}, "ground_state": {"method": "r²SCAN+rVV10", "program": "our DFT code", "energy_above_hull_meV_per_atom": 1, "magnetic_order": "none"}, "notes_on_the_results": {"notes": ["The basins leave out 6% of the cell, where the density is under 0.001 electrons per bohr³."]}, "run_times": {"this_property": ["Our DFT code, r²SCAN+rVV10 single point with Bader charges (14 atoms, 325 k-points): 16 s on 16 vCPUs (AMD EPYC)."]}}